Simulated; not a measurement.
{"formula": "BaNi5As2", "space_group": "Immm", "property": "orbital make-up of the electronic states", "method": {"name": "r²SCAN, with Löwdin's projections of the states", "program": "our DFT code", "known_error": "In our tests on 61 crystals, our DFT code and VASP agreed within 0.05 eV on a centre and 1 point on a share nine times in ten, but another choice of orbitals often changes a share by 10 to 60% of itself, and typically moves a centre by 0.1 eV, or by 0.3 for an early metal's d and 0.7 for a metal's p."}, "notes": ["Our DFT code projects the states on free atoms' orbitals, made orthogonal by Löwdin's method, and our own script averages over energy, so counts and shares are approximate.", "A shell's centre is the mean energy of the middle 80% of its filled states, over all its element's atoms, and its marks are the means around their 10% and 90% points. Its count includes its share of the bonds, so a formally empty shell has one too.", "Energies are from the Fermi level, and states are counted down to −12 eV, or −17 for Ba 5p, As 4s and As 4p. A shell may have gaps between its marks, so its centre is a mean and needn't be a level. Weight in a distant band can pull a mark far out, and the centre too.", "Densities of states are of both spins, and are converged to about 5%, except beside narrow peaks and in dips. Those at the Fermi level are averaged over about 0.1 eV, so beside a steep edge they take in its tail.", "The rest of the states lies in shells that aren't named, such as most elements' outer s, or in no orbital, as between the atoms. Most metals' empty p shells aren't projected on, so their neighbours' counts and shares take in part of that weight.", "The empty d shell of Ba is projected on for the shares, and not for the counts.", "The d shell of Ba is wide enough to take in part of the neighbours' states, so its weight at the Fermi level can be too high.", "These states are calculated without spin–orbit coupling, which would split Ba 5p."], "caution": "The crystal's structure or ground state is in some doubt; see the notes after the results.", "values": {"filled_shells": {"Ba 5p": {"electrons_per_atom": 6.0, "centre_eV": -13.09, "lower_mark_eV": -14.0, "upper_mark_eV": -11.1}, "Ni 3d": {"electrons_per_atom": 8.9, "centre_eV": -1.83, "lower_mark_eV": -3.5, "upper_mark_eV": -0.8}, "As 4s": {"electrons_per_atom": 1.7, "centre_eV": -12.36, "lower_mark_eV": -13.9, "upper_mark_eV": -7.9}, "As 4p": {"electrons_per_atom": 4.0, "centre_eV": -4.73, "lower_mark_eV": -6.4, "upper_mark_eV": -1.5}}, "states_at_the_fermi_level_per_eV_per_atom": 0.72, "mean_states_per_eV_per_atom_in_ranges_from_the_fermi_level": {"−1.5 to 0 eV": 1.61, "−0.3 to 0 eV": 0.68, "0 to 0.3 eV": 0.73, "0 to 1.5 eV": 0.49}, "shares_at_the_fermi_level_percent": {"Ni 3d": 71, "As 4p": 15, "Ba 5d": 6, "As 4s": 1, "the rest": 7}, "states_at_the_fermi_level_per_eV_per_atom_of_its_element": {"Ba 5d": 0.36, "Ni 3d": 0.82, "As 4s": 0.024, "As 4p": 0.43}}, "structure": {"cell": {"a": 3.881, "b": 6.641, "c": 9.622}, "sites": [["Ba", "2a", 0, 0, 0], ["Ni", "2d", 0.5, 0, 0.5], ["Ni", "8l", 0, 0.1815, 0.3421], ["As", "4j", 0.5, 0, 0.2643]], "relaxed_in": "r²SCAN", "starting_structure": "a guess, made by putting other elements into a known structure and scaling its cell"}, "ground_state": {"method": "r²SCAN", "program": "our DFT code", "energy_above_hull_meV_per_atom": 189, "magnetic_order": "ferromagnetic", "kind_of_order_is_decided_in_this_method": false}, "notes_on_the_results": {"notes": ["Within 1.5 eV of the Fermi level the density of states, per eV and atom and averaged over about 0.1 eV, is highest (3.30) at −1.35 eV. It stays above half of that from −2.83 to −0.88 eV, which reaches beyond those 1.5 eV. Within 1.5 eV of the Fermi level it is lowest (0.30) at the upper end of that range.", "The remaining notes are on the crystal's structure and ground state.", "The magnetic order is undecided, since the lowest states are too close to rank with confidence. DFT often gives a metal weak moments that the real one lacks, so this one's may not be real."]}, "run_times": {"this_property": ["Our DFT code, r²SCAN single point with density of states, 2 runs (8 atoms, 11×11×11 k-mesh, 20×20×20 k-mesh for the density of states, spin-polarised): 2.6 to 3.0 min each on 16 vCPUs (AMD EPYC).", "Of these, the runs added for the analysis of the shells (methods run: r²SCAN) used 42 vCPU-minutes.", "Of these, the runs added for the analysis of the Fermi level (methods run: r²SCAN) used 48 vCPU-minutes.", "A calculation may also rest on runs that weren't added for it."]}}